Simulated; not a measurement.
{"series": "Adsorption of the compounds MH4 on fluorinated rutile SnO₂(110), with 4.7 terminal F and 4.7 bridging F per nm²", "what_changes": "the central atom M", "about": "These values are gathered from the members' own records, and the series may have further members that aren't given here. A pair of members is compared in the methods that have both. The methods disagree on it if two put it in opposite orders, each by more than any stated margin, and it's otherwise too close to tell if one is within that margin. Signs are counted likewise. A percentage is null where the mean size is within the margin. Agreement between methods doesn't show that they're right.", "quantities": [{"quantity": "adsorption energy, in eV", "methods_and_checks": ["Plane-wave PAW DFT, with one adsorbate in a periodic slab's cell. A learned potential proposed the poses, r²SCAN+rVV10 relaxed the best, and the other functionals took its lowest structure, which they relaxed again on metals and left as it was elsewhere, so another form may be lower in them. Each value is for the lowest structure found in which the adsorbate stays whole, counted from the clean slab and the free adsorbate, and is negative for binding. A member that reacted in every start, or in effect in its lowest structure, is missing. Reactions weren't searched for and no barrier was calculated, so a member with no remark on a lower product may be only metastable too. Members can also differ in their cell, as each one's coverage shows, and unlike surfaces in their slab's thickness and in how fully they're ended."], "members": [{"member": "CH4", "note": "0.8 per nm²; no bond to the surface; its class is unchecked against measurements", "r²SCAN+rVV10": -0.17, "rev-vdW-DF2": -0.13, "RPBE-D3": -0.14, "HSE06-D3": -0.17, "ωB97M-V": -0.17}, {"member": "SiH4", "note": "0.8 per nm²; no bond to the surface; the search also met a lower product of a reaction, at -1.65 eV in r²SCAN+rVV10; that product may have a partly filled band, so its energy may depend more than usual on the coverage; its class is unchecked against measurements; its own record has a doubt", "r²SCAN+rVV10": -0.22, "rev-vdW-DF2": -0.19, "RPBE-D3": -0.18, "HSE06-D3": -0.26, "ωB97M-V": -0.23}, {"member": "GeH4", "note": "0.8 per nm²; no bond to the surface; the search also met a lower product of a reaction, at -0.41 eV in r²SCAN+rVV10; that product may have a partly filled band, so its energy may depend more than usual on the coverage; its class is unchecked against measurements; its own record has a doubt", "r²SCAN+rVV10": -0.22, "rev-vdW-DF2": -0.19, "RPBE-D3": -0.19, "HSE06-D3": -0.27, "ωB97M-V": -0.23}], "agreement": {"margin": 0.05, "all methods": {"on_each_member's_sign": {"agree": 3, "disagree": 0}, "on_each_pair's_order": {"agree": 0, "disagree": 0, "too_close_to_tell": 3}}, "rev-vdW-DF2 against r²SCAN+rVV10": {"on_each_member's_sign": {"agree": 3, "disagree": 0}, "on_each_pair's_order": {"agree": 0, "disagree": 0, "too_close_to_tell": 3}, "mean_difference": 0.0333, "mean_absolute_difference_as_percent_of_the_mean_size": 16.4, "mean_absolute_difference_in_changes_between_members_as_percent_of_their_mean_size": null}, "RPBE-D3 against r²SCAN+rVV10": {"on_each_member's_sign": {"agree": 3, "disagree": 0}, "on_each_pair's_order": {"agree": 0, "disagree": 0, "too_close_to_tell": 3}, "mean_difference": 0.0333, "mean_absolute_difference_as_percent_of_the_mean_size": 16.4, "mean_absolute_difference_in_changes_between_members_as_percent_of_their_mean_size": null}, "HSE06-D3 against r²SCAN+rVV10": {"on_each_member's_sign": {"agree": 3, "disagree": 0}, "on_each_pair's_order": {"agree": 0, "disagree": 0, "too_close_to_tell": 3}, "mean_difference": -0.03, "mean_absolute_difference_as_percent_of_the_mean_size": 14.8, "mean_absolute_difference_in_changes_between_members_as_percent_of_their_mean_size": null}, "ωB97M-V against r²SCAN+rVV10": {"on_each_member's_sign": {"agree": 3, "disagree": 0}, "on_each_pair's_order": {"agree": 0, "disagree": 0, "too_close_to_tell": 3}, "mean_difference": -0.00667, "mean_absolute_difference_as_percent_of_the_mean_size": 3.3, "mean_absolute_difference_in_changes_between_members_as_percent_of_their_mean_size": null}}}]}